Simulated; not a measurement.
{"subject": "Diffusion of H along the Σ5 (210)[001] symmetric tilt boundary of Nb (bcc)", "series": ["Solutes and the host's own atoms diffusing along the Σ5 (210)[001] symmetric tilt boundary of Nb (bcc), in which the moving element changes", "Diffusion of H along grain boundaries of Nb (bcc), in which the boundary changes", "Diffusion of H along the Σ5 (210)[001] symmetric tilt boundary of metals, in which the host changes"], "method": "Plane-wave PAW r²SCAN, at a cutoff of 510 eV, with no spin–orbit coupling, zero-point energy, tunnelling or entropy. The periodic cell has 136 sites and one defect, 9.9 Å from its images. Its size is fixed, as are the atoms at its second boundary, 12.7 Å away. The perfect crystal's cell has 128 sites, and meshes that are about as dense. A learned potential proposed the defect's forms and the hops between them, some of several atoms at once, within about 4.5 Å of the boundary. An optimiser of ours then relaxed on r²SCAN's forces the forms that might be lowest, and the forms and saddles of the lowest routes, aiming at 0.03 eV/Å, on 4 k-points and with a Gaussian smearing of 0.25 eV. Those runs had no spin. Hops in which atoms pass from site to site in a ring round the cell were left out. Each relaxed hop was traced from end to end, in steps that move no atom by more than about 0.7 Å, so a short one may have no points but its ends and its top. No frequencies were calculated. Each energy is a single point on 24 k-points, with a search for lower electronic states, extrapolated from a smearing of 0.15 eV. There the program solves a few k-points and interpolates to the rest, and the search's trials take a coarser mesh. The other methods are such single points on r²SCAN's deciding structures, on 24 k-points, scaled to their own volume of Nb: PBEsol (480 eV, lengths × 0.99) and RPBE (480 eV, lengths × 1.0079). Lengths, charges and moments are r²SCAN's. A route is a chain of hops that carries H on without end, at least partly along the named direction, and its migration barrier is its highest point over that defect's lowest form. Each activation energy counts from the lowest state in its own cell, so where the boundary binds the mover it can have a higher one than the crystal and still carry more. An activation energy adds the cost of forming that defect from the lowest state of H in the same cell, with the host's atoms taken from or given to the perfect crystal. H was made to travel only as an interstitial.", "known_errors": "In random cases without a gap, a second search, twice as hard and on another potential, changed the easiest direction's value by 0.03 eV on average (2% of the mean value), and by over 0.1 eV in 4 of 32, and the other direction's by 0.02 eV on average (1% of the mean value), and by over 0.1 eV in 3 of 32. In tests, mostly of metals' grain boundaries, a new search in a cell of about twice the area changed the easiest direction's value by 0.15 eV on average (8% of the mean value), and by over 0.1 eV in 7 of 12, and the other direction's by 0.13 eV on average (6% of the mean value), and by over 0.1 eV in 3 of 11. One ordered boundary or interface at 0 K isn't a real one, which is more disordered and has many routes.", "lab_check": "This sort missed its lab check, of activation energies in metals. Differences between guests in one metal were off by 0.41 eV, or 148% of their measured size. Differences between metals' self-diffusion were off by 0.50 eV, or 54% of their measured size. Most guests' measurements are of the triple product, which includes segregation, and were compared with the route's top over the guest in the perfect crystal. The median of three of our higher-energy boundaries stood for a polycrystal. Each was taken in its easiest direction, though a real polycrystal needs the harder ones too.", "clean_boundary": {"method": "r²SCAN", "crystal": "bcc", "sigma": 5, "disorientation_deg": 36.87, "energy_J_m2": 1.2, "excess_volume_A": 0.17, "work_of_separation_J_m2": 3.57, "roomiest_hole_radius_A": 2.18, "roomiest_hole_radius_in_the_bulk_A": 1.85, "repeat_in_coincidence_cells": 1, "found_by": "A search of 3,015 trials on interatomic potentials, ranked by the learned PET-MAD, varied the grains' slide, the boundary's number of atoms and its repeat, at the crystal's composition. r²SCAN relaxed the lowest candidates, and this is the lowest of those that ended soundly, or the simplest that ties with it."}, "in_the_perfect_crystal": [{"defect": "H on a site", "searched": {"PET-MAD": {"starts": 5, "forms": 1}, "r²SCAN": {"forms": 1}}, "forms": [{"form": "A", "H": {"neighbours_A": {"Nb": [1.94, 2.25, 2.25, 2.26, 2.26]}, "next_atom_beyond_those_A": 3.66, "Voronoi_volume_A3": 14.3, "from_the_nearest_Nb_site_A": 1.45, "Bader_charge_e": -0.59}, "over_the_lowest_form_eV": {"r²SCAN": 0.0}}], "lowest_form_over_the_lowest_state_of_H_here_eV": {"r²SCAN": 2.5, "PBEsol": 2.51, "RPBE": 2.34}}, {"defect": "H as an interstitial", "searched": {"PET-MAD": {"starts": 18, "forms": 1, "paths": 11}, "r²SCAN": {"forms": 1, "paths": 3}}, "forms": [{"form": "A", "H": {"neighbours_A": {"Nb": [1.92, 1.92, 1.92, 1.92]}, "next_atom_beyond_those_A": 2.99, "Voronoi_volume_A3": 10.1, "Bader_charge_e": -0.7}, "over_the_lowest_form_eV": {"r²SCAN": 0.0}}], "lowest_form_over_the_lowest_state_of_H_here_eV": {"r²SCAN": 0.0, "PBEsol": 0.0, "RPBE": 0.0}, "main_hops": [{"hop": 1, "between_forms": ["A", "A"], "atoms_that_move_A": [["H", 1.16]], "H_at_the_top": {"neighbours_A": {"Nb": [1.86, 1.87, 1.91]}, "next_atom_beyond_those_A": 2.37, "Voronoi_volume_A3": 10.2, "Bader_charge_e": -0.68}, "top_over_its_two_ends_eV": {"r²SCAN": [0.15, 0.15]}, "top_over_the_lowest_form_eV": {"r²SCAN": 0.15}}], "lowest_route_in_any_direction": {"hops_in_a_repeat": 4, "repeat_A": 3.3, "highest_hop": 1, "migration_barrier_eV": {"r²SCAN": 0.15, "PBEsol": 0.15, "RPBE": 0.15}}}], "at_the_boundary": [{"defect": "H on a site", "searched": {"PET-OMAT": {"starts": 23, "forms": 10}, "r²SCAN": {"forms": 3}}, "forms": [{"form": "A", "H": {"height_A": 0.68, "neighbours_A": {"Nb": [1.99, 2.01, 2.08, 2.16]}, "next_atom_beyond_those_A": 2.96, "Voronoi_volume_A3": 12.9, "from_the_nearest_Nb_site_A": 1.42, "Bader_charge_e": -0.63}, "over_the_lowest_form_eV": {"r²SCAN": 0.0}}, {"form": "B", "H": {"height_A": 0.45, "neighbours_A": {"Nb": [2.0, 2.07, 2.13, 2.22, 2.59]}, "next_atom_beyond_those_A": 3.33, "Voronoi_volume_A3": 13.2, "from_the_nearest_Nb_site_A": 1.12, "Bader_charge_e": -0.63}, "over_the_lowest_form_eV": {"r²SCAN": 0.12}}], "lowest_form_over_the_lowest_state_of_H_here_eV": {"r²SCAN": 0.87, "PBEsol": 0.89, "RPBE": 0.82}}, {"defect": "H as an interstitial", "searched": {"PET-OMAT": {"starts": 100, "forms": 35, "paths": 687}, "r²SCAN": {"forms": 13, "paths": 10, "further_tops_looked_at": 15}}, "forms": [{"form": "A", "H": {"height_A": 1.78, "neighbours_A": {"Nb": [2.03, 2.04, 2.06, 2.2, 2.21]}, "next_atom_beyond_those_A": 2.81, "Voronoi_volume_A3": 10.9, "Bader_charge_e": -0.65}, "over_the_lowest_form_eV": {"r²SCAN": 0.0}}, {"form": "B", "H": {"height_A": 0.9, "neighbours_A": {"Nb": [1.95, 1.97, 2.0, 2.0]}, "next_atom_beyond_those_A": 2.89, "Voronoi_volume_A3": 11.1, "Bader_charge_e": -0.69}, "over_the_lowest_form_eV": {"r²SCAN": 0.01}}, {"form": "C", "H": {"height_A": 1.59, "neighbours_A": {"Nb": [2.01, 2.07, 2.08, 2.19, 2.23]}, "next_atom_beyond_those_A": 2.77, "Voronoi_volume_A3": 10.8, "Bader_charge_e": -0.65}, "over_the_lowest_form_eV": {"r²SCAN": 0.03}}, {"form": "D", "H": {"height_A": 4.39, "neighbours_A": {"Nb": [1.92, 1.93, 1.93, 1.94]}, "next_atom_beyond_those_A": 2.91, "Voronoi_volume_A3": 10.2, "Bader_charge_e": -0.7}, "over_the_lowest_form_eV": {"r²SCAN": 0.04}}, {"form": "E", "H": {"height_A": 4.86, "neighbours_A": {"Nb": [1.91, 1.91, 1.93, 1.93]}, "next_atom_beyond_those_A": 2.93, "Voronoi_volume_A3": 10.1, "Bader_charge_e": -0.69}, "over_the_lowest_form_eV": {"r²SCAN": 0.06}}, {"form": "F", "H": {"height_A": 4.08, "neighbours_A": {"Nb": [1.93, 1.93, 1.94, 1.95]}, "next_atom_beyond_those_A": 2.87, "Voronoi_volume_A3": 10.1, "Bader_charge_e": -0.69}, "over_the_lowest_form_eV": {"r²SCAN": 0.06}}, {"form": "G", "H": {"height_A": 4.13, "neighbours_A": {"Nb": [1.91, 1.92, 1.93, 1.93]}, "next_atom_beyond_those_A": 2.99, "Voronoi_volume_A3": 10.2, "Bader_charge_e": -0.69}, "over_the_lowest_form_eV": {"r²SCAN": 0.09}}, {"form": "H", "H": {"height_A": 0.41, "neighbours_A": {"Nb": [1.93, 1.97, 1.98, 1.99]}, "next_atom_beyond_those_A": 2.99, "Voronoi_volume_A3": 11.6, "Bader_charge_e": -0.67}, "over_the_lowest_form_eV": {"r²SCAN": 0.1}}, {"form": "I", "H": {"height_A": 3.77, "neighbours_A": {"Nb": [1.9, 1.91, 1.91, 1.92]}, "next_atom_beyond_those_A": 2.93, "Voronoi_volume_A3": 10.0, "Bader_charge_e": -0.7}, "over_the_lowest_form_eV": {"r²SCAN": 0.16}}], "lowest_form_over_the_lowest_state_of_H_here_eV": {"r²SCAN": 0.0, "PBEsol": 0.0, "RPBE": 0.0}, "main_hops": [{"hop": 1, "between_forms": ["B", "B"], "atoms_that_move_A": [["H", 1.8]], "H_at_the_top": {"height_A": 0.44, "neighbours_A": {"Nb": [1.94, 1.94, 1.97, 2.27, 2.44]}, "next_atom_beyond_those_A": 3.1, "Voronoi_volume_A3": 11.1, "Bader_charge_e": -0.67}, "top_over_its_two_ends_eV": {"r²SCAN": [0.12, 0.12]}, "top_over_the_lowest_form_eV": {"r²SCAN": 0.13}}, {"hop": 2, "between_forms": ["H", "H"], "atoms_that_move_A": [["H", 1.21]], "H_at_the_top": {"height_A": 0.0, "neighbours_A": {"Nb": [1.92, 1.98, 1.98, 2.36, 2.37]}, "next_atom_beyond_those_A": 3.4, "Voronoi_volume_A3": 11.8, "Bader_charge_e": -0.64}, "top_over_its_two_ends_eV": {"r²SCAN": [0.05, 0.05]}, "top_over_the_lowest_form_eV": {"r²SCAN": 0.15}}, {"hop": 3, "between_forms": ["C", "H"], "atoms_that_move_A": [["H", 1.44]], "H_at_the_top": {"height_A": 0.93, "neighbours_A": {"Nb": [1.96, 1.97, 1.98, 2.36, 2.41]}, "next_atom_beyond_those_A": 3.02, "Voronoi_volume_A3": 11.5, "Bader_charge_e": -0.66}, "top_over_its_two_ends_eV": {"r²SCAN": [0.15, 0.08]}, "top_over_the_lowest_form_eV": {"r²SCAN": 0.18}}, {"hop": 4, "between_forms": ["A", "B"], "atoms_that_move_A": [["H", 1.89]], "H_at_the_top": {"height_A": 1.3, "neighbours_A": {"Nb": [1.93, 1.95, 1.98]}, "next_atom_beyond_those_A": 2.43, "Voronoi_volume_A3": 11.1, "Bader_charge_e": -0.66}, "top_over_its_two_ends_eV": {"r²SCAN": [0.19, 0.18]}, "top_over_the_lowest_form_eV": {"r²SCAN": 0.19}}, {"hop": 5, "between_forms": ["I", "D"], "atoms_that_move_A": [["H", 1.56]], "H_at_the_top": {"height_A": 3.92, "neighbours_A": {"Nb": [1.87, 1.87, 1.93]}, "next_atom_beyond_those_A": 2.27, "Voronoi_volume_A3": 10.1, "Bader_charge_e": -0.68}, "top_over_its_two_ends_eV": {"r²SCAN": [0.08, 0.2]}, "top_over_the_lowest_form_eV": {"r²SCAN": 0.24}}, {"hop": 6, "between_forms": ["E", "G"], "atoms_that_move_A": [["H", 1.23]], "H_at_the_top": {"height_A": 4.53, "neighbours_A": {"Nb": [1.85, 1.85, 1.9]}, "next_atom_beyond_those_A": 2.4, "Voronoi_volume_A3": 10.2, "Bader_charge_e": -0.69}, "top_over_its_two_ends_eV": {"r²SCAN": [0.2, 0.17]}, "top_over_the_lowest_form_eV": {"r²SCAN": 0.26}}, {"hop": 7, "between_forms": ["E", "F"], "atoms_that_move_A": [["H", 3.57]], "H_at_the_top": {"height_A": 4.7, "neighbours_A": {"Nb": [1.85, 1.86, 1.9]}, "next_atom_beyond_those_A": 2.44, "Voronoi_volume_A3": 10.2, "Bader_charge_e": -0.68}, "top_over_its_two_ends_eV": {"r²SCAN": [0.21, 0.21]}, "top_over_the_lowest_form_eV": {"r²SCAN": 0.27}}, {"hop": 8, "between_forms": ["G", "I"], "atoms_that_move_A": [["H", 1.24]], "H_at_the_top": {"height_A": 3.86, "neighbours_A": {"Nb": [1.86, 1.86, 1.89]}, "next_atom_beyond_those_A": 2.34, "Voronoi_volume_A3": 10.2, "Bader_charge_e": -0.68}, "top_over_its_two_ends_eV": {"r²SCAN": [0.18, 0.11]}, "top_over_the_lowest_form_eV": {"r²SCAN": 0.27}}], "lowest_route_along_[001]": {"hops_in_a_repeat": 8, "repeat_A": {"[001]": 3.3, "[1-20]": 0.0}, "highest_hop": 4, "migration_barrier_eV": {"r²SCAN": 0.19, "PBEsol": 0.2, "RPBE": 0.2}}, "lowest_route_along_[1-20]": {"hops_in_a_repeat": 5, "repeat_A": {"[001]": 0.0, "[1-20]": 7.39}, "highest_hop": 8, "migration_barrier_eV": {"r²SCAN": 0.27, "PBEsol": 0.35, "RPBE": 0.3}}}], "result": {"in the perfect crystal": {"carried_in_r²SCAN_by": "H as an interstitial", "activation_energy_eV": {"r²SCAN": 0.15, "PBEsol": 0.15, "RPBE": 0.15}}, "along [001]": {"carried_in_r²SCAN_by": "H as an interstitial", "activation_energy_eV": {"r²SCAN": 0.19, "PBEsol": 0.2, "RPBE": 0.2}}, "along [1-20]": {"carried_in_r²SCAN_by": "H as an interstitial", "activation_energy_eV": {"r²SCAN": 0.27, "PBEsol": 0.35, "RPBE": 0.3}}, "segregation_energy_eV_negative_if_bound": {"r²SCAN": -0.03, "PBEsol": -0.1, "RPBE": -0.05}, "easiest_top_over_the_lowest_state_in_the_perfect_crystal_eV": {"r²SCAN": 0.16, "PBEsol": 0.1, "RPBE": 0.15}, "easiest_direction_less_the_perfect_crystal_eV": {"r²SCAN": 0.04, "PBEsol": 0.05, "RPBE": 0.05}, "agreement": "In r²SCAN, PBEsol and RPBE the difference is within 0.05 eV of zero.", "with_the_segregation_energy_counted": {"about": "That difference plus the segregation energy is the change in the activation energy of the flux of H, while it's dilute and in equilibrium with the perfect crystal. A strongly bound one soon fills its sites, and then gains less.", "easiest_direction_less_the_perfect_crystal_eV": {"r²SCAN": 0.01, "PBEsol": -0.04, "RPBE": 0.0}, "agreement": "In r²SCAN, PBEsol and RPBE the difference is within 0.05 eV of zero."}, "log10_rates": {"about": "The common logarithm of (kT/h) exp(−E/kT), per second, with that activation energy as E. The prefactor is assumed, and entropies and correlation are left out, so it may be off by a few powers of ten.", "at_100_C": {"easiest direction": {"r²SCAN": 10.3, "PBEsol": 10.2, "RPBE": 10.2, "spread": 0.1}, "perfect crystal": {"r²SCAN": 10.9, "PBEsol": 10.9, "RPBE": 10.9, "spread": 0.0}}, "at_400_C": {"easiest direction": {"r²SCAN": 11.7, "PBEsol": 11.6, "RPBE": 11.6, "spread": 0.1}, "perfect crystal": {"r²SCAN": 12.0, "PBEsol": 12.0, "RPBE": 12.0, "spread": 0.0}}}}, "structures": {"of": "H as an interstitial, at the boundary, relaxed in r²SCAN", "cell_A": [[6.6069, 7.3867, 0.0], [-6.6069, 7.3867, 0.0], [0.0, 0.0, 25.4443]], "boundary_at_z_A": 12.72, "symbols": "Nb Nb Nb Nb Nb Nb Nb Nb Nb Nb Nb Nb Nb Nb Nb Nb Nb Nb Nb Nb Nb Nb Nb Nb Nb Nb Nb Nb Nb Nb Nb Nb Nb Nb Nb Nb Nb Nb Nb Nb Nb Nb Nb Nb Nb Nb Nb Nb Nb Nb Nb Nb Nb Nb Nb Nb Nb Nb Nb Nb Nb Nb Nb Nb Nb Nb Nb Nb Nb Nb Nb Nb Nb Nb Nb Nb Nb Nb Nb Nb Nb Nb Nb Nb Nb Nb Nb Nb Nb Nb Nb Nb Nb Nb Nb Nb Nb Nb Nb Nb Nb Nb Nb Nb Nb Nb Nb Nb Nb Nb Nb Nb Nb Nb Nb Nb Nb Nb Nb Nb Nb Nb Nb Nb Nb Nb Nb Nb Nb Nb Nb Nb Nb Nb Nb Nb H", "lowest_form_A": [[-3.3, 7.98, 0.0], [-1.65, 13.02, 0.0], [-1.21, 10.24, 1.21], [-2.09, 10.24, 24.23], [0.0, 0.59, 0.0], [1.65, 5.63, 0.0], [2.09, 2.85, 1.21], [1.21, 2.85, 24.23], [0.0, 7.98, 0.0], [1.65, 13.02, 0.0], [2.09, 10.24, 1.21], [1.21, 10.24, 24.23], [3.3, 7.98, 0.0], [4.96, 13.02, 0.0], [5.4, 10.24, 1.21], [4.51, 10.24, 24.23], [-3.09, 12.54, 2.09], [-1.52, 7.4, 2.56], [-3.09, 9.55, 3.38], [-1.44, 11.82, 4.18], [-3.14, 14.06, 4.9], [-1.47, 8.84, 5.58], [-3.1, 11.08, 6.36], [-1.48, 13.33, 7.14], [-3.14, 8.12, 7.82], [-1.44, 10.35, 8.55], [-3.11, 12.61, 9.33], [-1.53, 14.78, 10.17], [-3.09, 9.64, 10.66], [-1.22, 11.94, 11.5], [-3.33, 14.18, 12.76], [-1.6, 9.13, 12.73], [-2.11, 11.9, 13.92], [-0.2, 9.6, 14.84], [-1.79, 14.75, 15.28], [-0.21, 12.6, 16.1], [-1.87, 10.35, 16.91], [-0.17, 8.1, 17.64], [-1.83, 13.32, 18.31], [-0.2, 11.08, 19.09], [-1.83, 8.83, 19.87], [-0.17, 14.06, 20.54], [-1.86, 11.82, 21.27], [-0.2, 9.56, 22.06], [-1.78, 7.4, 22.89], [-0.21, 12.54, 23.36], [0.21, 5.15, 2.09], [1.79, 0.01, 2.56], [0.21, 2.16, 3.38], [1.87, 4.43, 4.17], [0.17, 6.67, 4.9], [1.83, 1.45, 5.58], [0.2, 3.69, 6.34], [1.83, 5.94, 7.12], [0.16, 0.72, 7.82], [1.87, 2.94, 8.54], [0.22, 5.19, 9.26], [1.77, 7.38, 10.17], [0.21, 2.25, 10.66], [2.11, 4.52, 11.48], [-0.03, 6.8, 12.92], [1.68, 1.73, 12.73], [1.2, 4.5, 13.91], [3.1, 2.22, 14.82], [1.52, 7.37, 15.32], [3.09, 5.21, 16.1], [1.43, 2.95, 16.9], [3.13, 0.71, 17.63], [1.47, 5.93, 18.32], [3.1, 3.69, 19.09], [1.47, 1.45, 19.86], [3.14, 6.67, 20.55], [1.44, 4.43, 21.27], [3.1, 2.17, 22.06], [1.52, 0.01, 22.89], [3.1, 5.15, 23.36], [0.21, 12.54, 2.09], [1.78, 7.4, 2.56], [0.21, 9.56, 3.38], [1.87, 11.82, 4.18], [0.17, 14.06, 4.9], [1.82, 8.84, 5.59], [0.2, 11.09, 6.36], [1.82, 13.33, 7.14], [0.16, 8.12, 7.82], [1.86, 10.35, 8.55], [0.2, 12.62, 9.33], [1.78, 14.78, 10.16], [0.22, 9.66, 10.65], [2.09, 11.94, 11.49], [-0.02, 14.18, 12.74], [1.69, 9.16, 12.73], [1.19, 11.9, 13.91], [3.1, 9.62, 14.83], [1.51, 14.75, 15.28], [3.09, 12.6, 16.1], [1.44, 10.35, 16.91], [3.13, 8.1, 17.63], [1.48, 13.32, 18.3], [3.1, 11.08, 19.09], [1.48, 8.84, 19.87], [3.13, 14.06, 20.55], [1.44, 11.82, 21.27], [3.1, 9.56, 22.06], [1.52, 7.4, 22.89], [3.1, 12.54, 23.36], [3.51, 12.54, 2.09], [5.09, 7.4, 2.56], [3.51, 9.55, 3.38], [5.17, 11.82, 4.17], [3.47, 14.06, 4.9], [5.13, 8.84, 5.58], [3.5, 11.08, 6.36], [5.13, 13.32, 7.12], [3.47, 8.11, 7.83], [5.17, 10.34, 8.54], [3.5, 12.62, 9.32], [5.07, 14.79, 10.16], [3.52, 9.64, 10.64], [5.39, 11.94, 11.47], [3.29, 14.18, 12.75], [4.97, 9.15, 12.73], [4.51, 11.91, 13.91], [6.4, 9.61, 14.82], [4.81, 14.76, 15.32], [6.4, 12.61, 16.1], [4.74, 10.34, 16.91], [6.44, 8.1, 17.62], [4.78, 13.32, 18.31], [6.41, 11.08, 19.08], [4.78, 8.83, 19.86], [6.44, 14.05, 20.55], [4.74, 11.82, 21.27], [6.4, 9.56, 22.06], [4.82, 7.4, 22.89], [6.4, 12.54, 23.36], [0.01, 6.3, 10.94]], "top_of_the_easiest_route_A": [[-3.3, 7.98, 0.0], [-1.65, 13.02, 0.0], [-1.21, 10.24, 1.21], [-2.09, 10.24, 24.23], [0.0, 0.59, 0.0], [1.65, 5.63, 0.0], [2.09, 2.85, 1.21], [1.21, 2.85, 24.23], [0.0, 7.98, 0.0], [1.65, 13.02, 0.0], [2.09, 10.24, 1.21], [1.21, 10.24, 24.23], [3.3, 7.98, 0.0], [4.96, 13.02, 0.0], [5.4, 10.24, 1.21], [4.51, 10.24, 24.23], [-3.09, 12.53, 2.09], [-1.51, 7.39, 2.56], [-3.09, 9.54, 3.37], [-1.42, 11.8, 4.17], [-3.11, 14.03, 4.9], [-1.45, 8.81, 5.57], [-3.08, 11.06, 6.36], [-1.44, 13.29, 7.14], [-3.1, 8.06, 7.81], [-1.4, 10.32, 8.5], [-3.03, 12.55, 9.36], [-1.47, 14.7, 10.15], [-3.08, 9.51, 10.54], [-1.1, 11.84, 11.61], [-3.28, 14.17, 12.61], [-1.77, 9.19, 12.7], [-2.09, 12.0, 14.02], [-0.26, 9.67, 14.78], [-1.81, 14.8, 15.28], [-0.23, 12.63, 16.15], [-1.89, 10.36, 16.9], [-0.2, 8.13, 17.62], [-1.86, 13.34, 18.32], [-0.23, 11.09, 19.1], [-1.85, 8.85, 19.86], [-0.19, 14.07, 20.55], [-1.88, 11.83, 21.27], [-0.22, 9.56, 22.06], [-1.79, 7.4, 22.89], [-0.21, 12.54, 23.36], [0.22, 5.14, 2.09], [1.79, 0.0, 2.56], [0.22, 2.15, 3.38], [1.88, 4.42, 4.18], [0.19, 6.65, 4.9], [1.85, 1.43, 5.58], [0.23, 3.68, 6.38], [1.86, 5.9, 7.14], [0.21, 0.68, 7.82], [1.9, 2.94, 8.53], [0.27, 5.18, 9.41], [1.86, 7.35, 10.09], [0.2, 2.16, 10.62], [2.27, 4.37, 11.66], [0.0, 6.8, 12.68], [1.57, 1.71, 12.72], [1.2, 4.56, 14.03], [3.05, 2.29, 14.79], [1.5, 7.41, 15.26], [3.07, 5.24, 16.16], [1.41, 2.96, 16.9], [3.11, 0.74, 17.63], [1.44, 5.96, 18.32], [3.08, 3.71, 19.1], [1.45, 1.47, 19.87], [3.11, 6.68, 20.55], [1.42, 4.44, 21.27], [3.08, 2.18, 22.06], [1.51, 0.02, 22.89], [3.09, 5.16, 23.36], [0.22, 12.53, 2.08], [1.8, 7.39, 2.56], [0.22, 9.54, 3.37], [1.88, 11.8, 4.17], [0.19, 14.04, 4.9], [1.85, 8.81, 5.57], [0.23, 11.06, 6.35], [1.87, 13.3, 7.14], [0.21, 8.07, 7.8], [1.91, 10.33, 8.52], [0.25, 12.56, 9.36], [1.81, 14.69, 10.16], [0.21, 9.56, 10.56], [2.16, 11.86, 11.6], [0.02, 14.18, 12.68], [1.54, 9.19, 12.71], [1.23, 11.98, 14.01], [3.04, 9.67, 14.79], [1.5, 14.8, 15.3], [3.07, 12.63, 16.15], [1.41, 10.35, 16.9], [3.1, 8.13, 17.62], [1.45, 13.34, 18.32], [3.08, 11.09, 19.09], [1.45, 8.85, 19.86], [3.11, 14.07, 20.55], [1.42, 11.83, 21.27], [3.08, 9.56, 22.06], [1.51, 7.4, 22.89], [3.09, 12.54, 23.36], [3.52, 12.53, 2.08], [5.1, 7.39, 2.56], [3.52, 9.54, 3.38], [5.19, 11.8, 4.18], [3.49, 14.03, 4.9], [5.15, 8.82, 5.58], [3.53, 11.06, 6.36], [5.17, 13.29, 7.14], [3.52, 8.07, 7.8], [5.21, 10.32, 8.54], [3.56, 12.56, 9.36], [5.14, 14.68, 10.15], [3.51, 9.57, 10.59], [5.43, 11.83, 11.61], [3.34, 14.18, 12.66], [4.84, 9.13, 12.72], [4.53, 11.97, 14.01], [6.34, 9.66, 14.79], [4.8, 14.8, 15.28], [6.38, 12.63, 16.15], [4.71, 10.35, 16.9], [6.41, 8.13, 17.63], [4.75, 13.34, 18.32], [6.38, 11.09, 19.1], [4.75, 8.85, 19.87], [6.42, 14.07, 20.54], [4.73, 11.83, 21.27], [6.39, 9.56, 22.06], [4.81, 7.4, 22.89], [6.39, 12.54, 23.36], [1.33, 6.06, 11.42]]}, "run_times": ["search for forms and paths on the learned potential PET-OMAT, 8 runs (136 to 137 atoms): 1 to 188 s each on 8 vCPUs (AMD EPYC, AMD EPYC 9755, Intel Xeon).", "search for forms and paths on the learned potential PET-OMAT, 2 runs (136 to 137 atoms): 14 to 1,942 s each on 16 vCPUs (AMD EPYC 9755, Intel Xeon).", "force constants on the learned potential PET-OMAT, from which DFT's optimiser starts, 13 runs (136 to 137 atoms): 20 to 62 s each on 8 vCPUs (AMD EPYC, AMD EPYC 9755, Intel Xeon).", "r²SCAN relaxations of forms, paths and saddles in the DFT code, 15 runs (136 to 137 atoms): 14 to 166 s each on one H100.", "r²SCAN single point, with a search for lower electronic states, in the DFT code, 22 runs (128 to 137 atoms): 36 to 46 s each on one H100.", "PBEsol stresses of the perfect crystal, for its lattice, in the DFT code (1 atoms): 9 s on 16 vCPUs (AMD EPYC).", "PBEsol single point, with a search for lower electronic states, in the DFT code, 13 runs (128 to 137 atoms): 15 to 27 s each on one H100.", "RPBE stresses of the perfect crystal, for its lattice, in the DFT code (1 atoms): 7 s on 16 vCPUs (AMD EPYC).", "RPBE single point, with a search for lower electronic states, in the DFT code, 13 runs (128 to 137 atoms): 18 to 33 s each on one H100.", "r²SCAN single point, with a search for lower electronic states, in the DFT code, 2 runs (128 to 136 atoms): 33 to 43 s each on one H200.", "search for forms and paths on the learned potential PET-MAD, 6 runs (128 to 129 atoms): 3 to 189 s each on 8 vCPUs (AMD EPYC, Intel Xeon).", "r²SCAN relaxations of forms, paths and saddles in the DFT code, 5 runs (128 to 129 atoms): 348 to 1,616 s each on 8 vCPUs (AMD EPYC 9755)."]}